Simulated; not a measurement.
{"series": "Reactions with HF in the gas: oxidative addition, by its F–H", "what_changes": "the precursor, which may be a fragment of one or the product of its earlier exchanges, and may never have been made", "about": "These values are gathered from the members' own records, and the series may have further members that aren't given here. A pair of members is compared in the methods that have both. The methods disagree on it if two put it in opposite orders, each by more than any stated margin, and it's otherwise too close to tell if one is within that margin. Signs are counted likewise. A percentage is null where the mean size is within the margin. Agreement between methods doesn't show that they're right.", "quantities": [{"quantity": "the reaction's enthalpy at 298 K, in kJ/mol", "methods_and_checks": ["Single points in def2-TZVPD in PySCF, on ωB97X-D3(BJ) structures (or in a few cases ωB97X-V's) that the learned potential OrbMol-v2 proposed, with harmonic thermal terms. Each is one reaction of free molecules in the gas, which was listed by rule, and the pair may react faster in another way. Against measurements on small molecules, ωB97M-V missed three of our five marks. Its reaction enthalpies are off by 7 kJ/mol on average (8%) in 27 cases with no transition metal, which passed, and by 20 (24%) in 14 with one, which missed. Its 16 rates of abstraction are off threefold on average, which passed. Its 12 other rates are off twentyfold, and their changes between like cases by 106%, which missed. The worst are its only two of transition metals: Ti(NMe2)4 with NH3 is ten million times too slow, for no known reason, and Fe(CO)4 with H2, which changes spin, 20,000 times too fast. Its 20 activation energies are off by 7 kJ/mol (42%), which missed. In that order CCSD(T), which lacks that Ti case, is off by 6%, 16%, elevenfold, eightfold and 21%. Four more cases have no calculated rate. Nearly all the rates are of silanes and germanes, and none is of Mo, W, Ru, Rh or Ir, nor of an exchange between centres, a silylation, an addition to an oxo or a transfer of O."], "members": [{"member": "Ni(CO)3 + HF → NiHF(CO)3", "note": "Its own record has doubts.", "ωB97M-V": 82.6, "PW6B95-D3(BJ)": 98.3, "PBE0-D3(BJ)": 105.1, "r²SCAN-D4": 89.3}, {"member": "Pt(CH3)2 + HF → PtH(CH3)2F", "note": "Its own record has doubts.", "ωB97M-V": -23.0, "PBE0-D3(BJ)": -19.4, "r²SCAN-D4": -43.2}, {"member": "Pt(CH3)2(cod) + HF → PtH(CH3)2(cod)F (cod is 1,5-cyclooctadiene, C8H12)", "note": "Its own record has doubts.", "ωB97M-V": 45.6, "PW6B95-D3(BJ)": 52.7, "PBE0-D3(BJ)": 58.4, "r²SCAN-D4": 31.2}, {"member": "PtCl2(CO) + HF → PtHCl2F(CO)", "note": "Its own record has doubts.", "ωB97M-V": 63.1, "PW6B95-D3(BJ)": 67.1, "PBE0-D3(BJ)": 61.9, "r²SCAN-D4": 32.9}, {"member": "PtCl2(CO)2 + HF → PtHCl2F(CO)2", "note": "Its own record has doubts.", "ωB97M-V": 171.3, "PW6B95-D3(BJ)": 182.0, "PBE0-D3(BJ)": 183.0, "r²SCAN-D4": 161.6}, {"member": "Rh(C2H4)(acac) + HF → RhH(C2H4)(acac)F (acac is acetylacetonate, C5H7O2)", "note": "Its own record has doubts.", "ωB97M-V": -49.6, "PW6B95-D3(BJ)": -44.3, "PBE0-D3(BJ)": -47.2, "r²SCAN-D4": -84.7}, {"member": "Rh(C2H4)2(acac) + HF → RhH(C2H4)2(acac)F (acac is acetylacetonate, C5H7O2)", "note": "Its own record has doubts.", "ωB97M-V": 54.1, "PW6B95-D3(BJ)": 68.3, "PBE0-D3(BJ)": 70.3, "r²SCAN-D4": 45.5}, {"member": "Rh(C2H4)Cp + HF → RhH(C2H4)CpF (Cp is cyclopentadienyl, C5H5)", "note": "Its own record has doubts.", "ωB97M-V": -48.9, "PW6B95-D3(BJ)": -44.2, "PBE0-D3(BJ)": -45.6, "r²SCAN-D4": -80.3}, {"member": "Rh(CH2CHCH2)(CO) + HF → RhH(CH2CHCH2)F(CO)", "note": "Its own record has doubts.", "ωB97M-V": -18.1, "PW6B95-D3(BJ)": -6.1, "PBE0-D3(BJ)": -9.8, "r²SCAN-D4": -42.6}, {"member": "Rh(CH2CHCH2)(CO)2 + HF → RhH(CH2CHCH2)F(CO)2", "note": "Its own record has doubts.", "ωB97M-V": 41.6, "PW6B95-D3(BJ)": 55.5, "PBE0-D3(BJ)": 57.2, "r²SCAN-D4": 30.4}, {"member": "Rh(EtCp) + HF → RhH(EtCp)F (EtCp is ethylcyclopentadienyl, C7H9) (Rh(EtCp) as a triplet)", "note": "Its own record has doubts.", "ωB97M-V": -110.0, "PW6B95-D3(BJ)": -114.6, "PBE0-D3(BJ)": -117.4, "r²SCAN-D4": -172.1}, {"member": "Rh(EtCp)(CO) + HF → RhH(EtCp)F(CO) (EtCp is ethylcyclopentadienyl, C7H9)", "note": "Its own record has doubts.", "ωB97M-V": -76.4, "PW6B95-D3(BJ)": -69.2, "PBE0-D3(BJ)": -71.3, "r²SCAN-D4": -103.3}, {"member": "Rh(Me-amd)(CO) + HF → RhH(Me-amd)F(CO) (Me-amd is N,N'-dimethylacetamidinate, C4H9N2)", "note": "Its own record has doubts.", "ωB97M-V": -58.6, "PW6B95-D3(BJ)": -52.8, "PBE0-D3(BJ)": -57.4, "r²SCAN-D4": -90.4}, {"member": "Rh(Me-amd)(CO)2 + HF → RhH(Me-amd)F(CO)2 (Me-amd is N,N'-dimethylacetamidinate, C4H9N2)", "note": "Its own record has doubts.", "ωB97M-V": 53.0, "PW6B95-D3(BJ)": 63.5, "PBE0-D3(BJ)": 63.0, "r²SCAN-D4": 28.8}, {"member": "Rh(MeCp) + HF → RhH(MeCp)F (MeCp is methylcyclopentadienyl, C6H7) (Rh(MeCp) as a triplet)", "note": "Its own record has doubts.", "ωB97M-V": -107.5, "PW6B95-D3(BJ)": -112.6, "PBE0-D3(BJ)": -115.7, "r²SCAN-D4": -171.1}, {"member": "Rh(acac) + HF → RhH(acac)F (acac is acetylacetonate, C5H7O2) (Rh(acac) as a triplet)", "note": "Its own record has doubts.", "ωB97M-V": -76.9, "PW6B95-D3(BJ)": -83.9, "PBE0-D3(BJ)": -83.2, "r²SCAN-D4": -137.9}, {"member": "Rh(acac)(CO) + HF → RhH(acac)F(CO) (acac is acetylacetonate, C5H7O2)", "note": "Its own record has doubts.", "ωB97M-V": -47.1, "PW6B95-D3(BJ)": -39.5, "PBE0-D3(BJ)": -43.6, "r²SCAN-D4": -77.8}, {"member": "RhCl(CO) + HF → RhHClF(CO) (RhCl(CO) as a triplet)", "note": "Its own record has doubts.", "ωB97M-V": -2.3, "PW6B95-D3(BJ)": -7.8, "PBE0-D3(BJ)": -9.1, "r²SCAN-D4": -58.6}, {"member": "RhCl(CO)2 + HF → RhHClF(CO)2", "note": "Its own record has doubts.", "ωB97M-V": 25.4, "PW6B95-D3(BJ)": 34.9, "PBE0-D3(BJ)": 33.9, "r²SCAN-D4": 1.3}, {"member": "RhCl(PF3) + HF → RhHClF(PF3) (RhCl(PF3) as a triplet)", "note": "Its own record has doubts.", "ωB97M-V": -31.6, "PW6B95-D3(BJ)": -33.7, "PBE0-D3(BJ)": -34.2, "r²SCAN-D4": -83.3}, {"member": "RhCl3 + HF → RhHCl3F (RhHCl3F as a triplet)", "note": "Its own record has doubts.", "ωB97M-V": 149.4, "PW6B95-D3(BJ)": 132.1, "PBE0-D3(BJ)": 123.0, "r²SCAN-D4": 83.4}, {"member": "RhCp + HF → RhHCpF (Cp is cyclopentadienyl, C5H5) (RhCp as a triplet)", "note": "Its own record has doubts.", "ωB97M-V": -94.1, "PW6B95-D3(BJ)": -99.4, "PBE0-D3(BJ)": -102.3, "r²SCAN-D4": -157.6}, {"member": "RhCp(CO) + HF → RhHCpF(CO) (Cp is cyclopentadienyl, C5H5)", "note": "Its own record has doubts.", "ωB97M-V": -66.4, "PW6B95-D3(BJ)": -59.2, "PBE0-D3(BJ)": -61.9, "r²SCAN-D4": -93.6}, {"member": "RhH(CO)3 + HF → RhH2F(CO)3", "note": "Its own record has doubts.", "ωB97M-V": 47.3, "PW6B95-D3(BJ)": 63.0, "PBE0-D3(BJ)": 63.5, "r²SCAN-D4": 34.4}, {"member": "Ru(C2H5)Cp(CO) + HF → RuH(C2H5)CpF(CO) (Cp is cyclopentadienyl, C5H5)", "note": "Its own record has doubts.", "ωB97M-V": 31.9, "PW6B95-D3(BJ)": 37.1, "PBE0-D3(BJ)": 36.8, "r²SCAN-D4": 4.0}, {"member": "Ru(C6H6) + HF → RuH(C6H6)F (C6H6 is benzene, C6H6) (Ru(C6H6) as a triplet)", "note": "Its own record has doubts.", "ωB97M-V": -151.9, "PW6B95-D3(BJ)": -152.4, "PBE0-D3(BJ)": -150.3, "r²SCAN-D4": -193.8}, {"member": "Ru(CO)3 + HF → RuHF(CO)3", "note": "Its own record has doubts.", "ωB97M-V": -152.6, "PW6B95-D3(BJ)": -132.5, "PBE0-D3(BJ)": -131.2, "r²SCAN-D4": -151.9}, {"member": "Ru(CO)4 + HF → RuHF(CO)4", "note": "Its own record has doubts.", "ωB97M-V": -79.5, "PW6B95-D3(BJ)": -51.1, "PBE0-D3(BJ)": -48.4, "r²SCAN-D4": -66.8}, {"member": "Ru(PhEt) + HF → RuH(PhEt)F (PhEt is ethylbenzene, C8H10) (Ru(PhEt) as a triplet)", "note": "Its own record has doubts.", "ωB97M-V": -162.8, "PW6B95-D3(BJ)": -163.7, "PBE0-D3(BJ)": -160.2, "r²SCAN-D4": -202.1}, {"member": "Ru(chd)(CO)2 + HF → RuH(chd)F(CO)2 (chd is 1,3-cyclohexadiene, C6H8)", "note": "Its own record has doubts.", "ωB97M-V": -31.5, "PW6B95-D3(BJ)": -20.8, "PBE0-D3(BJ)": -16.9, "r²SCAN-D4": -44.6}, {"member": "Ru(cymene) + HF → RuH(cymene)F (cymene is p-cymene, C10H14) (Ru(cymene) as a triplet)", "note": "Its own record has doubts.", "ωB97M-V": -171.4, "PW6B95-D3(BJ)": -171.7, "PBE0-D3(BJ)": -168.7, "r²SCAN-D4": -210.1}, {"member": "Ru(dmbd)(CO)2 + HF → RuH(dmbd)F(CO)2 (dmbd is 2,3-dimethylbutadiene, C6H10)", "note": "Its own record has doubts.", "ωB97M-V": -40.4, "PW6B95-D3(BJ)": -31.0, "PBE0-D3(BJ)": -20.2, "r²SCAN-D4": -47.8}, {"member": "TaHCp2 + HF → TaH2Cp2F (Cp is cyclopentadienyl, C5H5) (TaHCp2 as a triplet)", "note": "Its own record has doubts.", "ωB97M-V": -178.6, "PW6B95-D3(BJ)": -186.2, "PBE0-D3(BJ)": -170.5, "r²SCAN-D4": -189.7}, {"member": "W(CO)5 + HF → WHF(CO)5", "note": "Its own record has doubts.", "ωB97M-V": -81.4, "PW6B95-D3(BJ)": -54.6, "PBE0-D3(BJ)": -49.1, "r²SCAN-D4": -58.0}, {"member": "WCp2 + HF → WHCp2F (Cp is cyclopentadienyl, C5H5) (WCp2 as a triplet)", "note": "Its own record has doubts.", "ωB97M-V": -181.9, "PW6B95-D3(BJ)": -192.7, "PBE0-D3(BJ)": -178.8, "r²SCAN-D4": -200.0}], "agreement": {"margin": 4.0, "all methods": {"on_each_member's_sign": {"agree": 32, "disagree": 0, "too_close_to_tell": 3}, "on_each_pair's_order": {"agree": 533, "disagree": 30, "too_close_to_tell": 32}}, "PBE0-D3(BJ) against ωB97M-V": {"on_each_member's_sign": {"agree": 34, "disagree": 0, "too_close_to_tell": 1}, "on_each_pair's_order": {"agree": 559, "disagree": 8, "too_close_to_tell": 28}, "mean_difference": 6.31, "mean_absolute_difference_as_percent_of_the_mean_size": 12.6, "mean_absolute_difference_in_changes_between_members_as_percent_of_their_mean_size": 12.7}, "r²SCAN-D4 against ωB97M-V": {"on_each_member's_sign": {"agree": 32, "disagree": 0, "too_close_to_tell": 3}, "on_each_pair's_order": {"agree": 535, "disagree": 30, "too_close_to_tell": 30}, "mean_difference": -26.9, "mean_absolute_difference_as_percent_of_the_mean_size": 36.6, "mean_absolute_difference_in_changes_between_members_as_percent_of_their_mean_size": 24.8}, "PW6B95-D3(BJ) against ωB97M-V": {"on_each_member's_sign": {"agree": 33, "disagree": 0, "too_close_to_tell": 1}, "on_each_pair's_order": {"agree": 535, "disagree": 4, "too_close_to_tell": 22}, "mean_difference": 5.43, "mean_absolute_difference_as_percent_of_the_mean_size": 11.4, "mean_absolute_difference_in_changes_between_members_as_percent_of_their_mean_size": 11.1}}}, {"quantity": "the enthalpy of the fastest path's highest saddle over the free reactants at 298 K, in kJ/mol", "methods_and_checks": ["Single points in def2-TZVPD in PySCF, on ωB97X-D3(BJ) structures (or in a few cases ωB97X-V's) that the learned potential OrbMol-v2 proposed, with harmonic thermal terms. Each is one reaction of free molecules in the gas, which was listed by rule, and the pair may react faster in another way. Against measurements on small molecules, ωB97M-V missed three of our five marks. Its reaction enthalpies are off by 7 kJ/mol on average (8%) in 27 cases with no transition metal, which passed, and by 20 (24%) in 14 with one, which missed. Its 16 rates of abstraction are off threefold on average, which passed. Its 12 other rates are off twentyfold, and their changes between like cases by 106%, which missed. The worst are its only two of transition metals: Ti(NMe2)4 with NH3 is ten million times too slow, for no known reason, and Fe(CO)4 with H2, which changes spin, 20,000 times too fast. Its 20 activation energies are off by 7 kJ/mol (42%), which missed. In that order CCSD(T), which lacks that Ti case, is off by 6%, 16%, elevenfold, eightfold and 21%. Four more cases have no calculated rate. Nearly all the rates are of silanes and germanes, and none is of Mo, W, Ru, Rh or Ir, nor of an exchange between centres, a silylation, an addition to an oxo or a transfer of O."], "members": [{"member": "Ni(CO)3 + HF → NiHF(CO)3", "note": "Its own record has doubts.", "ωB97M-V": 152.4, "PW6B95-D3(BJ)": 162.4, "PBE0-D3(BJ)": 162.1, "r²SCAN-D4": 133.5}, {"member": "Pt(CH3)2 + HF → PtH(CH3)2F", "note": "Its own record has doubts.", "ωB97M-V": 51.5, "PW6B95-D3(BJ)": 53.0, "PBE0-D3(BJ)": 46.4, "r²SCAN-D4": 19.0}, {"member": "Pt(CH3)2(cod) + HF → PtH(CH3)2(cod)F (cod is 1,5-cyclooctadiene, C8H12)", "note": "Its own record has doubts.", "ωB97M-V": 174.4, "PBE0-D3(BJ)": 178.4, "r²SCAN-D4": 153.3}, {"member": "PtCl2(CO) + HF → PtHCl2F(CO)", "note": "Its own record has doubts.", "ωB97M-V": 112.8, "PW6B95-D3(BJ)": 114.8, "PBE0-D3(BJ)": 110.1, "r²SCAN-D4": 81.5}, {"member": "PtCl2(CO)2 + HF → PtHCl2F(CO)2", "note": "Its own record has doubts.", "ωB97M-V": 301.8, "PW6B95-D3(BJ)": 303.1, "PBE0-D3(BJ)": 295.9, "r²SCAN-D4": 264.9}, {"member": "Rh(C2H4)(acac) + HF → RhH(C2H4)(acac)F (acac is acetylacetonate, C5H7O2)", "note": "Its own record has doubts.", "ωB97M-V": 12.6, "PW6B95-D3(BJ)": 13.1, "PBE0-D3(BJ)": 7.7, "r²SCAN-D4": -28.4}, {"member": "Rh(C2H4)2(acac) + HF → RhH(C2H4)2(acac)F (acac is acetylacetonate, C5H7O2)", "note": "Its own record has doubts.", "ωB97M-V": 154.7, "PW6B95-D3(BJ)": 159.1, "PBE0-D3(BJ)": 153.0, "r²SCAN-D4": 116.1}, {"member": "Rh(C2H4)Cp + HF → RhH(C2H4)CpF (Cp is cyclopentadienyl, C5H5)", "note": "Its own record has doubts.", "ωB97M-V": 21.4, "PW6B95-D3(BJ)": 22.8, "PBE0-D3(BJ)": 17.8, "r²SCAN-D4": -13.9}, {"member": "Rh(CH2CHCH2)(CO) + HF → RhH(CH2CHCH2)F(CO)", "note": "Its own record has doubts.", "ωB97M-V": 35.8, "PW6B95-D3(BJ)": 41.1, "PBE0-D3(BJ)": 35.8, "r²SCAN-D4": 2.5}, {"member": "Rh(CH2CHCH2)(CO)2 + HF → RhH(CH2CHCH2)F(CO)2", "note": "Its own record has doubts.", "ωB97M-V": 151.2, "PW6B95-D3(BJ)": 157.2, "PBE0-D3(BJ)": 152.7, "r²SCAN-D4": 119.2}, {"member": "Rh(EtCp) + HF → RhH(EtCp)F (EtCp is ethylcyclopentadienyl, C7H9) (Rh(EtCp) as a triplet)", "note": "Its own record has doubts.", "ωB97M-V": 18.5, "PW6B95-D3(BJ)": 14.5, "PBE0-D3(BJ)": 11.0, "r²SCAN-D4": -29.9}, {"member": "Rh(EtCp)(CO) + HF → RhH(EtCp)F(CO) (EtCp is ethylcyclopentadienyl, C7H9)", "note": "Its own record has doubts.", "ωB97M-V": 10.0, "PW6B95-D3(BJ)": 13.2, "PBE0-D3(BJ)": 7.2, "r²SCAN-D4": -21.6}, {"member": "Rh(Me-amd)(CO) + HF → RhH(Me-amd)F(CO) (Me-amd is N,N'-dimethylacetamidinate, C4H9N2)", "note": "Its own record has doubts.", "ωB97M-V": 9.9, "PW6B95-D3(BJ)": 12.7, "PBE0-D3(BJ)": 6.1, "r²SCAN-D4": -27.3}, {"member": "Rh(Me-amd)(CO)2 + HF → RhH(Me-amd)F(CO)2 (Me-amd is N,N'-dimethylacetamidinate, C4H9N2)", "note": "Its own record has doubts.", "ωB97M-V": 160.6, "PW6B95-D3(BJ)": 165.9, "PBE0-D3(BJ)": 161.2, "r²SCAN-D4": 123.8}, {"member": "Rh(MeCp) + HF → RhH(MeCp)F (MeCp is methylcyclopentadienyl, C6H7) (Rh(MeCp) as a triplet)", "note": "Its own record has doubts.", "ωB97M-V": 20.5, "PW6B95-D3(BJ)": 16.4, "PBE0-D3(BJ)": 12.7, "r²SCAN-D4": -28.8}, {"member": "Rh(acac) + HF → RhH(acac)F (acac is acetylacetonate, C5H7O2) (Rh(acac) as a triplet)", "note": "Its own record has doubts.", "ωB97M-V": 3.3, "PW6B95-D3(BJ)": -7.5, "PBE0-D3(BJ)": -8.3, "r²SCAN-D4": -59.2}, {"member": "Rh(acac)(CO) + HF → RhH(acac)F(CO) (acac is acetylacetonate, C5H7O2)", "note": "Its own record has doubts.", "ωB97M-V": 16.9, "PW6B95-D3(BJ)": 19.5, "PBE0-D3(BJ)": 13.6, "r²SCAN-D4": -19.8}, {"member": "RhCl(CO) + HF → RhHClF(CO) (RhCl(CO) as a triplet)", "note": "Its own record has doubts.", "ωB97M-V": 59.0, "PW6B95-D3(BJ)": 50.0, "PBE0-D3(BJ)": 48.3, "r²SCAN-D4": 2.3}, {"member": "RhCl(CO)2 + HF → RhHClF(CO)2", "note": "Its own record has doubts.", "ωB97M-V": 57.7, "PW6B95-D3(BJ)": 60.2, "PBE0-D3(BJ)": 57.7, "r²SCAN-D4": 26.7}, {"member": "RhCl(PF3) + HF → RhHClF(PF3) (RhCl(PF3) as a triplet)", "note": "Its own record has doubts.", "ωB97M-V": 33.9, "PW6B95-D3(BJ)": 27.6, "PBE0-D3(BJ)": 26.4, "r²SCAN-D4": -19.6}, {"member": "RhCp + HF → RhHCpF (Cp is cyclopentadienyl, C5H5) (RhCp as a triplet)", "note": "Its own record has doubts.", "ωB97M-V": 30.7, "PW6B95-D3(BJ)": 26.2, "PBE0-D3(BJ)": 23.0, "r²SCAN-D4": -18.1}, {"member": "RhCp(CO) + HF → RhHCpF(CO) (Cp is cyclopentadienyl, C5H5)", "note": "Its own record has doubts.", "ωB97M-V": 9.6, "PW6B95-D3(BJ)": 12.2, "PBE0-D3(BJ)": 7.1, "r²SCAN-D4": -22.2}, {"member": "RhH(CO)3 + HF → RhH2F(CO)3", "note": "Its own record has doubts.", "ωB97M-V": 132.8, "PW6B95-D3(BJ)": 143.4, "PBE0-D3(BJ)": 138.6, "r²SCAN-D4": 109.7}, {"member": "Ru(C2H5)Cp(CO) + HF → RuH(C2H5)CpF(CO) (Cp is cyclopentadienyl, C5H5)", "note": "Its own record has doubts.", "ωB97M-V": 86.3, "PW6B95-D3(BJ)": 88.0, "PBE0-D3(BJ)": 84.4, "r²SCAN-D4": 53.9}, {"member": "Ru(CO)3 + HF → RuHF(CO)3", "note": "Its own record has doubts.", "ωB97M-V": -17.0, "PW6B95-D3(BJ)": -9.7, "PBE0-D3(BJ)": -11.5, "r²SCAN-D4": -32.7}, {"member": "Ru(CO)4 + HF → RuHF(CO)4", "note": "Its own record has doubts.", "ωB97M-V": 55.9, "PW6B95-D3(BJ)": 76.5, "PBE0-D3(BJ)": 71.3, "r²SCAN-D4": 48.3}, {"member": "Ru(chd)(CO)2 + HF → RuH(chd)F(CO)2 (chd is 1,3-cyclohexadiene, C6H8)", "note": "Its own record has doubts.", "ωB97M-V": 76.6, "PW6B95-D3(BJ)": 88.9, "PBE0-D3(BJ)": 86.6, "r²SCAN-D4": 67.3}, {"member": "Ru(cymene) + HF → RuH(cymene)F (cymene is p-cymene, C10H14) (Ru(cymene) as a triplet)", "note": "Its own record has doubts.", "ωB97M-V": 27.1, "PW6B95-D3(BJ)": 26.0, "PBE0-D3(BJ)": 20.8, "r²SCAN-D4": -13.6}, {"member": "Ru(dmbd)(CO)2 + HF → RuH(dmbd)F(CO)2 (dmbd is 2,3-dimethylbutadiene, C6H10)", "note": "Its own record has doubts.", "ωB97M-V": 69.3, "PW6B95-D3(BJ)": 81.3, "PBE0-D3(BJ)": 79.7, "r²SCAN-D4": 59.4}, {"member": "W(CO)5 + HF → WHF(CO)5", "note": "Its own record has doubts.", "ωB97M-V": 51.1, "PW6B95-D3(BJ)": 61.6, "PBE0-D3(BJ)": 60.4, "r²SCAN-D4": 43.5}], "agreement": {"margin": 4.0, "all methods": {"on_each_member's_sign": {"agree": 16, "disagree": 11, "too_close_to_tell": 3}, "on_each_pair's_order": {"agree": 384, "disagree": 14, "too_close_to_tell": 37}}, "PBE0-D3(BJ) against ωB97M-V": {"on_each_member's_sign": {"agree": 29, "disagree": 0, "too_close_to_tell": 1}, "on_each_pair's_order": {"agree": 404, "disagree": 1, "too_close_to_tell": 30}, "mean_difference": -0.837, "mean_absolute_difference_as_percent_of_the_mean_size": 8.0, "mean_absolute_difference_in_changes_between_members_as_percent_of_their_mean_size": 10.5}, "r²SCAN-D4 against ωB97M-V": {"on_each_member's_sign": {"agree": 16, "disagree": 11, "too_close_to_tell": 3}, "on_each_pair's_order": {"agree": 385, "disagree": 14, "too_close_to_tell": 36}, "mean_difference": -33.0, "mean_absolute_difference_as_percent_of_the_mean_size": 46.9, "mean_absolute_difference_in_changes_between_members_as_percent_of_their_mean_size": 21.9}, "PW6B95-D3(BJ) against ωB97M-V": {"on_each_member's_sign": {"agree": 28, "disagree": 0, "too_close_to_tell": 1}, "on_each_pair's_order": {"agree": 368, "disagree": 1, "too_close_to_tell": 37}, "mean_difference": 2.99, "mean_absolute_difference_as_percent_of_the_mean_size": 8.6, "mean_absolute_difference_in_changes_between_members_as_percent_of_their_mean_size": 10.7}}}]}